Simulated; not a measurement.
{"formula": "RaPa2S6", "space_group": "P-31m", "property": "orbital make-up of the electronic states", "method": {"name": "r²SCAN+rVV10, with Löwdin's projections of the states", "program": "our DFT code", "known_error": "In our tests on 61 crystals, our DFT code and VASP agreed within 0.05 eV on a centre and 1 point on a share nine times in ten, but another choice of orbitals often changes a share by 10 to 60% of itself, and typically moves a centre by 0.1 eV, or by 0.3 for an early metal's d and 0.7 for a metal's p."}, "notes": ["Our DFT code projects the states on free atoms' orbitals, made orthogonal by Löwdin's method, and our own script averages over energy, so counts and shares are approximate.", "A shell's centre is the mean energy of the middle 80% of its filled states, over all its element's atoms, and its marks are the means around their 10% and 90% points. Its count includes its share of the bonds, so a formally empty shell has one too.", "Energies are from the valence-band top, and states are counted down to −12 eV, or −17 for Pa 6d and S 3p. A shell may have gaps between its marks, so its centre is a mean and needn't be a level. Weight in a distant band can pull a mark far out, and the centre too.", "In reality the 5f states of Pa are much changed by spin–orbit coupling and by correlation, which are left out, so their figures are only a rough guide.", "The shares of the highest filled and the lowest empty state are means over any states that are degenerate with them. Those within 0.3 eV can differ, since a flatter band nearby can outweigh that state.", "The rest of the states lies in shells that aren't named, such as most elements' outer s, or in no orbital, as between the atoms. Most metals' empty p shells aren't projected on, so their neighbours' counts and shares take in part of that weight.", "The empty d shell of Ra is projected on for the shares, and not for the counts.", "The d shells of Ra and Pa are wide enough to take in part of the neighbours' states, so their weight in the filled states can be too high.", "The remaining notes are on the crystal's structure and ground state.", "Nearly all the compounds of Ra from which the hull is built are copies of like elements' compounds, so a missing competing phase is likelier than usual.", "Few compounds of Pa have been made, so a missing competing phase is likelier than usual.", "The gap in r²SCAN+rVV10 is typically 20 to 30% too narrow, by our tests.", "With spin–orbit coupling a gap in r²SCAN+rVV10 is usually too narrow, so it needn't be nearer the real one than the gap without."], "values": {"filled_shells": {"Pa 6d": {"electrons_per_atom": 2.7, "centre_eV": null, "lower_mark_eV": null, "upper_mark_eV": -1.3}, "Pa 5f": {"electrons_per_atom": 1.6, "centre_eV": -1.0, "lower_mark_eV": -3.2, "upper_mark_eV": -0.4}, "S 3p": {"electrons_per_atom": 4.5, "centre_eV": -1.52, "lower_mark_eV": -2.8, "upper_mark_eV": -0.5}}, "shares_within_0.3_eV_of_the_valence_band_top_percent": {"S 3p": 82, "Pa 5f": 13, "Pa 6d": 1, "Ra 6d": 1, "the rest": 3}, "shares_within_0.3_eV_of_the_conduction_band_bottom_percent": {"Pa 5f": 94, "Pa 6d": 2, "S 3p": 2, "Ra 6d": 1, "the rest": 2}, "shares_of_the_highest_filled_state_percent": {"S 3p": 91, "Pa 5f": 5, "the rest": 4}, "shares_of_the_lowest_empty_state_percent": {"Pa 5f": 96, "Ra 6d": 1, "S 3p": 1, "the rest": 1}}, "structure": {"cell": {"a": 7.027, "c": 6.518}, "sites": [["Ra", "1a", 0, 0, 0], ["Pa", "2d", "1/3", "2/3", 0.5], ["S", "6k", 0.3861, 0, 0.2725]], "relaxed_in": "r²SCAN+rVV10", "starting_structure": "a guess, made by putting other elements into another crystal's structure, with its cell estimated from like compounds, by learned potentials and a fit to DFT's volumes"}, "ground_state": {"method": "r²SCAN+rVV10", "program": "our DFT code", "energy_above_hull_meV_per_atom": 0, "magnetic_order": "none"}, "notes_on_the_results": {"notes": ["Part of Pa 6d lies far down, among the s bands, which pull its lower mark down to −11.5 eV, and can pull its centre too, which comes out at −3.79 eV, so neither is given as a value."]}, "run_times": {"this_property": ["Our DFT code, r²SCAN+rVV10 single point with density of states, 2 runs (9 atoms, 4×4×4 k-mesh, 9×9×9 k-mesh for the density of states): 18 to 21 s each on 16 vCPUs (Intel Xeon).", "Of these, the runs added for the analysis of the shells (methods run: r²SCAN+rVV10) used 5.6 vCPU-minutes.", "Of these, the runs added for the analysis of the band edges (methods run: r²SCAN+rVV10) used 4.8 vCPU-minutes.", "A calculation may also rest on runs that weren't added for it."]}}